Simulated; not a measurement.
{"reaction": "NbI5 + CH3CH(CH3)OH → Nb(CH3CH(CH3)O)I4 + HI", "what": "Protolysis in the gas: the CH3CH(CH3)O of CH3CH(CH3)OH takes the place of I on Nb, and that leaves with its H.", "abbreviations": {"CH3CH(CH3)O": "isopropoxide"}, "about": "One reaction of two uncharged molecules in the gas. The first is a precursor for atomic layer or chemical vapour deposition, a fragment of one or the product of its earlier exchanges, and the other a co-reactant, etchant, by-product or radical that it may meet. Such reactions run where doses overlap, and are only analogues of those on a surface. The reaction was listed by rule, so the same pair may react faster in another way, and its molecules may never have been made. Each is taken as a monomer, though some, such as BH3 and many of Al's, dimerise. Formulas show which atoms are joined, and no multiple bonds.", "method": {"program": "PySCF 2.15.1, in Gaussian basis sets with density fitting. Elements beyond Kr have scalar-relativistic core potentials, and lighter ones no relativity.", "search": "The learned potential OrbMol-v2 searched each molecule's shapes, conformers and spins. It sought the path from random guesses with the bonds half made, and by drawing the free molecules together, and followed each saddle down on both sides. Isomers of one complex are taken to interconvert freely.", "structures": "The lowest few forms of each molecule and the lowest path's saddles were relaxed in ωB97X-D3(BJ), in def2-TZVP with def2-SVP on C and H. So were that path's intermediates, and the reactants' complex and the deepest one where the potential binds them by over 34 kJ/mol, in one whole spin. That functional also gave the harmonic vibrations (by finite differences), the dipoles, the Mayer bond orders and the Hirshfeld charges, whose free atoms are spherical, spin-restricted Hartree–Fock ones.", "energies": "Single points on those structures in def2-TZVPD, with no counterpoise correction. ωB97M-V is the main method, and each molecule has the spin that is lowest in it. Open shells are unrestricted, and so is a singlet saddle, pair's complex or molecule with a partly filled d shell, where ωB97X-D3(BJ) finds that lower. Those states were tested for stability only in that functional, from which the others start. The d⁰ molecules of Cr, Ru and Os were tested too, unless a doubt says otherwise, but are taken as open shells only where all four functionals prefer that by 8 kJ/mol or more, since exact exchange favours it. Other singlet molecules are restricted and untested. r²SCAN has no exact exchange, and usually puts barriers too low. Spin–orbit coupling is left out, but for the levels of free O, OH and halogen atoms, which are from separate first-order PBE0 runs in our DFT code.", "thermal_terms": "Ideal gases at 1 bar, of rigid rotors with unscaled harmonic vibrations, each in one conformer. The entropy of modes under about 100 cm⁻¹ is damped by Grimme's formula. All the methods share these terms.", "rates": "Transition-state theory from the free reactants over each saddle, with Eckart's tunnelling. That is in series with their meeting, as hard spheres 5 Å across, and with the products' parting, by detailed balance with such a meeting (or for a single product, with its falling apart at kT/h). They're forward rates, in the limit of high pressure, with any complex in a steady state. An error of 10 kJ/mol changes one eightfold at 300 °C. The shared entropies' error can be tenfold too, and isn't in the spread."}, "known_errors": ["Against measurements on small molecules, ωB97M-V missed three of our five marks. Its reaction enthalpies are off by 7 kJ/mol on average (8%) in 27 cases with no transition metal, which passed, and by 20 (24%) in 14 with one, which missed. Its 16 rates of abstraction are off threefold on average, which passed. Its 12 other rates are off twentyfold, and their changes between like cases by 106%, which missed. The worst are its only two of transition metals: Ti(NMe2)4 with NH3 is ten million times too slow, for no known reason, and Fe(CO)4 with H2, which changes spin, 20,000 times too fast. Its 20 activation energies are off by 7 kJ/mol (42%), which missed. In that order CCSD(T), which lacks that Ti case, is off by 6%, 16%, elevenfold, eightfold and 21%. Four more cases have no calculated rate. Nearly all the rates are of silanes and germanes, and none is of Mo, W, Ru, Rh or Ir, nor of an exchange between centres, a silylation, an addition to an oxo or a transfer of O.", "In 47 random cases with a rate, most of them small, a separate search from other random starts gave one over ten times higher in 1 (2%), by 300,000 times, and over ten times lower in 2.", "DFT refines only the potential's lowest saddle for a stage, unless that fails. "], "molecules": {"NbI5": {"spin": "singlet", "reacting_bonds": ["Nb–I 2.60 Å, order 1.27"], "charges_e": ["Nb +0.46"], "dipole_D": 0.14, "symmetry_number": 6}, "CH3CH(CH3)OH": {"spin": "singlet", "reacting_bonds": ["H–O 0.96 Å, order 0.98"], "dipole_D": 1.7, "symmetry_number": 1}, "Nb(CH3CH(CH3)O)I4": {"spin": "singlet", "reacting_bonds": ["Nb–O 1.81 Å, order 1.19"], "charges_e": ["Nb +0.56"], "dipole_D": 4.73, "symmetry_number": 1}, "HI": {"spin": "singlet", "reacting_bonds": ["H–I 1.61 Å, order 0.99"], "dipole_D": 0.51, "symmetry_number": 1}}, "reaction_enthalpy_at_298_K_kJ_mol": {"ωB97M-V": -68.4, "PW6B95-D3(BJ)": -43.7, "PBE0-D3(BJ)": -46.5, "r²SCAN-D4": -57.6, "range": "24.7 kJ/mol, 46% of their mean size", "signs": "agree"}, "of_which_zero_point_kJ_mol": -11.6, "reaction_entropy_at_298_K_J_mol_K": -26.0, "ωB97M-V_reaction_free_energy_at_1_bar_kJ_mol": {"100 °C": -58.3, "200 °C": -55.2, "300 °C": -52.1, "400 °C": -49.0}, "paths": [{"whole_spin": "singlet", "tries": 176, "path": "The lowest found. A lower one may exist.", "stages": [{"imaginary_mode_cm-1": "962i", "enthalpy_over_the_free_reactants_at_298_K_kJ_mol": {"ωB97M-V": -6.6, "PW6B95-D3(BJ)": -1.5, "PBE0-D3(BJ)": -4.4, "r²SCAN-D4": -10.2, "range": "8.7 kJ/mol, of values near zero", "signs": "too near zero to tell"}, "of_which_zero_point_kJ_mol": -13.3, "entropy_at_298_K_J_mol_K": -184.0, "parting": ["Nb–I 3.06 Å, order 0.60", "H–O 1.41 Å, order 0.19"], "forming": ["Nb–O 1.95 Å, order 0.79", "H–I 1.75 Å, order 0.70"], "charge_on_the_first_reactants_atoms_e": -0.02, "structure_Å": "Nb 0.00 0.00 0.00; I -1.20 -1.04 2.15; I -1.08 -1.93 -1.44; I -2.65 1.50 -0.33; I 0.64 1.27 -2.24; I 2.36 -0.87 0.56; C -0.45 2.83 3.03; H -1.31 2.16 3.20; H -0.81 3.74 2.51; H -0.05 3.13 4.01; C 0.63 2.13 2.23; H 0.95 1.22 2.76; C 1.83 3.00 1.91; H 2.55 2.45 1.29; H 2.33 3.31 2.84; H 1.51 3.90 1.36; O 0.05 1.70 0.97; H -1.26 2.06 0.58"}], "lowest_complexes_found": [{"what": "the reactants' complex", "enthalpy_over_the_free_reactants_at_298_K_kJ_mol": {"ωB97M-V": -79.7, "PW6B95-D3(BJ)": -77.0, "PBE0-D3(BJ)": -72.1, "r²SCAN-D4": -68.5, "range": "11.2 kJ/mol, 15% of their mean size", "signs": "agree"}, "entropy_at_298_K_J_mol_K": -171.9, "parting": ["Nb–I 2.69 Å, order 1.18", "H–O 0.97 Å, order 0.92"], "forming": ["Nb–O 2.30 Å, order 0.26", "H–I 2.87 Å, order 0.00"], "charge_on_the_first_reactants_atoms_e": -0.16}]}], "rates": {"°C": [100, 200, 300, 400], "log10_rate_constant_cm3_per_molecule_and_s": {"ωB97M-V": [-15.2, -15.4, -15.4, -15.4], "PW6B95-D3(BJ)": [-16.0, -15.9, -15.9, -15.8], "PBE0-D3(BJ)": [-15.5, -15.6, -15.6, -15.6], "r²SCAN-D4": [-14.7, -15.0, -15.1, -15.2], "range": [1.3, 0.9, 0.8, 0.6]}, "ωB97M-V_log10_chance_per_collision": [-5.7, -5.9, -6.0, -6.0], "ωB97M-V_limited_at_300_°C_by": "a saddle", "ωB97M-V_tunnelling_factor_at_the_highest_saddle": [1.0, 1.0, 1.0, 1.0]}, "run_times": ["search over shapes, conformers and spins, with the learned potential OrbMol-v2, 4 runs (2 to 16 atoms): 7 to 66 s each on 4 vCPUs (AMD EPYC, Intel Xeon).", "ωB97X-D3(BJ) relaxations and vibrations, and single points in four functionals, in PySCF (6 atoms): 2,190 s on 8 vCPUs (AMD EPYC).", "ωB97X-D3(BJ) relaxations and vibrations, and single points in four functionals, in PySCF, 2 runs (2 to 12 atoms): 11 to 201 s each on 4 vCPUs (AMD EPYC).", "ωB97X-D3(BJ) relaxations and vibrations, and single points in four functionals, in PySCF (16 atoms): 5,550 s on 16 vCPUs (AMD EPYC).", "search for a reaction's path, with the learned potential OrbMol-v2, 2 runs (18 atoms): 602 to 929 s each on 16 vCPUs (AMD EPYC).", "ωB97X-D3(BJ) saddle search and vibrations, and single points in four functionals, in PySCF (18 atoms): 5,455 s on 16 vCPUs (Intel Xeon).", "ωB97X-D3(BJ) relaxation of a complex, its vibrations, and single points in four functionals, in PySCF (18 atoms): 5,035 s on 16 vCPUs (AMD EPYC)."]}